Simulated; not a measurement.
{"material": "P-3m1 Ta₂C(01-11) on Fm-3m GeTe(100)", "family": "metals on semiconductors and insulators", "design": {"substrate": "GeTe Fm-3m", "film": "Ta2C", "fit": 1}, "method": "One abrupt interface between two stoichiometric slabs in vacuum, at 0 K, with the film strained to the substrate. Indices are on the axes of each space group's standard setting. Each crystal was relaxed beforehand in r²SCAN+rVV10 in VASP. The learned potential PET-MAD ranked its faces and endings, and with D3 chose the arrangement, and but for magnetic metals and some other magnets set the film's thinning and inner displacements and each slab's far face, which DFT holds as they are. r²SCAN+rVV10 in our DFT code (PAW, 480 eV, dipole correction) relaxed up to 6 Å on each side of the interface, and the same atoms of each slab alone, for up to three pairs of endings. The values are those of the pair with the highest work of separation less the cost of its two cuts, which is the potential's less what the bare slabs gain in DFT. Band edges are those of the unstrained bulk crystals in HSE06, plus any spin–orbit shift from r²SCAN in VASP, lined up by the atoms' potentials in each slab's middle, and followed to the interface along any field there.", "check_against_measurements": {"summary": "The barriers were compared with published measurements on 249 pairs, whatever face was measured and with a pair's two barriers related by its measured gap, and were 0.45 eV off for electrons and 0.53 for holes (root mean square), with the largest misses on wide gaps. Their differences between two substrates under one metal beat predicting none, though for electrons only narrowly without the gaps of over 5 eV, but those between two metals on one substrate didn't: they were 0.44 eV off against 0.38, though 70% of those measured at 0.2 eV or more had the right sign. The works were compared with those of 62 pairs, mostly from liquid drops on ceramics or glass and then raised by 28% (the median by which the solid metals' calculated surface energies exceed their liquids' measured surface tensions), and were 0.76 J/m² too high on average, most of all on nitrides, SiC and diamond, and their differences were worse than predicting none (1.04 against 0.54 J/m²). The dipole is unchecked. Where two metals' barriers were calculated to differ by 0.65 eV or more, the measured difference was typically a third of that, so a ranking of metals is the calculation's, and may not hold in real contacts. The 25 electron barriers that were calculated at 0.6 eV or less, with 1.5 eV or more for holes, were 0.5 eV too low on average. About a fifth of the library was added after this comparison: most of its magnets, ordered alloys and semimetals, every crystal of over 24 atoms, and those with Pr, Nd or a noble gas. Eleven electron barriers with those metals, seven of them Cr's, were then 0.77 eV off, or 0.43 without Cr on BN, which was 2.2 eV too low. Three more were stopped unfinished.", "properties": {"electron barrier": {"bar": "missed, with an error in a change of substrate of 0.63 eV, against a bar of 0.40 and 1.31 for predicting no change", "least_change_taken_as_resolved": "0.65 eV"}, "hole barrier": {"bar": "missed, with an error in a change of substrate of 0.80 eV, against a bar of 0.40 and 1.71 for predicting no change", "least_change_taken_as_resolved": "0.8 eV"}}, "failed": {"a barrier's change between two metals on one substrate": "an error of 0.44 eV, against a bar of 0.40 and 0.38 for predicting no change", "work of separation": "an error in a change of 1.04 J/m², against a bar of 0.45 and 0.54 for predicting no change"}}, "known_limit": "Against measurements of liquid metals on crystals with a gap, this method's works of separation did worse than predicting no change. They are those of ideal, clean faces, and can be many times the measured ones, above all on diamond, SiC and nitrides. Our DFT code often warns that a k-mesh, which is shifted off Γ, lacks the crystal's symmetry. For 107 bulk crystals with that warning, the HSE06 gaps were within 0.1 eV of VASP's. Its effect on the slabs is untested.", "warnings": ["Spin–orbit coupling may close or invert GeTe's gap, which these edges don't allow for, so they may be out by a few tenths of an eV.", "Nothing tests how far the two crystals would react in time, or whether this interface could be grown. Other faces, endings or oxygen contents can give very different values."], "caution": "Some of these results are doubtful; see the notes after them.", "substrate": {"formula": "GeTe", "space_group": "Fm-3m", "lattice_lengths_A": [5.945, 5.945, 5.945], "face": "(100)", "cells_in_the_ending": 1, "outer_planes_before_relaxing": "GeTe, GeTe at 3.0 Å", "on_the_relaxed_bare_face": "each element's outermost atom lies at a depth of 0.0 Å for Te and 0.2 Å for Ge", "hse06_gap_eV": 0.28, "r2scan_rvv10_gap_without_spin_orbit_coupling_eV": 0.12, "spin_orbit_coupling_included": true, "bare_ionisation_energy_eV": 4.3, "bare_electron_affinity_eV": 4.02}, "film": {"formula": "Ta2C", "space_group": "P-3m1", "lattice_lengths_A": [3.103, 3.103, 4.935], "face": "(01-11)", "cells_in_the_ending": 1, "outer_planes_before_relaxing": "TaC, Ta at 0.4 Å, TaC at 2.5 Å, Ta at 2.7 Å", "on_the_relaxed_bare_face": "each element's outermost atom lies at a depth of 0.0 Å for C and 0.1 Å for Ta", "note": "The lattice lengths are the unstrained crystal's, and the bare levels the strained film's.", "bare_work_function_eV": 4.53}, "fit": "3 cells of Ta₂C(01-11) on 3 of GeTe(100), with [11-2-3] along [001], in 53.0 Å² and 93 atoms; the film is strained by +3.5% and −2.1% in the plane and −0.5% along its normal", "values": {"electron_barrier_eV": 0.28, "hole_barrier_eV": -0.0, "work_of_separation_J_per_m2": 2.07, "shortest_distance_across_A": 2.61, "interface_dipole_eV": 0.23}, "standard_errors": {"electron_barrier_eV": 0.2, "hole_barrier_eV": 0.2, "interface_dipole_eV": 0.2}, "definitions": {"electron_barrier_eV": "The substrate's conduction edge less the Fermi level.", "hole_barrier_eV": "The Fermi level less the substrate's valence edge.", "work_of_separation_J_per_m2": "The energy to part the interface into two relaxed slabs, with the film still strained.", "shortest_distance_across_A": "The shortest distance between an atom of the substrate and one of the film.", "interface_dipole_eV": "How far joining raises the film's levels against the substrate's, from where a common vacuum level puts them.", "standard_errors": "Rough allowances for tied endings, a field in a slab, charge in r²SCAN's bands or a semimetal's gap on the k-mesh. They aren't statistical, and leave out the method's own error."}, "search": ["the learned potential PET-MAD, with D3's dispersion, relaxed 32 placings, and has a work of separation of 2.11 J/m² for this one", "GeTe ends, before relaxing and in one cell of its face, in GeTe, GeTe at 3.0 Å", "Ta₂C ends, before relaxing and in one cell of its face, in TaC, Ta at 0.4 Å, TaC at 2.5 Å, Ta at 2.7 Å"], "other_endings": [], "bonding": "shortest distance across 2.61 Å (Ta–Ge, the film's atom first); contacts within 1.17 times their covalent radii and 0.7 Å of both atoms' shortest: Ta–Ge 15.1 per nm² at 2.61–3.15 Å, Ta–Te 11.3 per nm² at 2.87–3.18 Å", "structure": {"cell_A": [[4.204, 4.204, 0.0], [-8.407, 4.204, 0.0], [0.0, 0.0, 48.0]], "symbols": "Ge Te Ge Te Ge Te Ge Te Ge Te Ge Te Ge Te Ge Te Ge Te Ge Te Ge Te Ge Te Ge Te Ge Te Ge Te Ge Te Ge Te Ge Te Ge Te Ge Te Ge Te Ge Te Ge Te Ge Te Ta C Ta Ta C Ta Ta C Ta Ta C Ta Ta C Ta Ta C Ta Ta C Ta Ta C Ta Ta C Ta Ta C Ta Ta C Ta Ta C Ta Ta C Ta Ta C Ta Ta C Ta", "substrate_atoms": 48, "positions_from_the_learned_potential_A": [[-2.1, 6.47, 7.61], [-4.2, 4.08, 7.44], [-4.21, 4.3, 10.27], [-2.1, 6.2, 10.39], [-2.1, 6.31, 13.41], [-4.2, 4.2, 13.41], [-4.2, 4.2, 16.39], [-2.1, 6.31, 16.39], [-2.1, 6.31, 19.36], [-4.2, 4.2, 19.36], [-4.2, 4.2, 22.33], [-2.1, 6.31, 22.33], [-2.07, 6.47, 25.14], [-4.19, 4.14, 25.26], [-4.17, 3.34, 28.87], [-2.09, 6.1, 28.29], [2.1, 2.27, 7.61], [-4.2, 8.29, 7.44], [-0.0, 0.09, 10.27], [-6.3, 6.2, 10.39], [2.1, 2.1, 13.41], [0.0, 0.0, 13.41], [0.0, 0.0, 16.39], [2.1, 2.1, 16.39], [2.1, 2.1, 19.36], [0.0, 0.0, 19.36], [0.0, 0.0, 22.33], [2.1, 2.1, 22.33], [2.09, 2.3, 25.14], [-4.19, 8.33, 25.35], [-7.99, 4.11, 28.57], [-5.84, 6.01, 28.77], [-2.1, 2.27, 7.61], [0.0, 4.08, 7.44], [-0.0, 4.3, 10.27], [-2.1, 2.0, 10.39], [-2.1, 2.1, 13.41], [0.0, 4.2, 13.41], [0.0, 4.2, 16.39], [-2.1, 2.1, 16.39], [-2.1, 2.1, 19.36], [0.0, 4.2, 19.36], [0.0, 4.2, 22.33], [-2.1, 2.1, 22.33], [-2.12, 2.3, 25.14], [-0.0, 4.15, 25.25], [0.95, 4.37, 29.03], [-1.88, 2.12, 28.1], [-6.36, 3.29, 40.5], [-2.74, 5.44, 40.56], [-3.36, 3.39, 40.26], [-2.64, 5.53, 38.24], [-3.29, 3.44, 38.15], [-5.35, 4.15, 37.98], [-3.09, 3.53, 35.96], [-5.14, 4.23, 35.79], [-1.59, 6.33, 35.62], [-4.95, 4.29, 33.58], [-1.41, 6.4, 33.42], [-2.07, 4.31, 33.31], [-1.26, 6.42, 31.21], [-1.88, 4.35, 31.11], [-3.84, 5.12, 30.81], [0.65, 1.89, 40.5], [-4.15, 8.25, 40.56], [-4.77, 6.19, 40.26], [-8.24, 4.13, 38.24], [-4.69, 6.24, 38.15], [1.66, 2.75, 37.98], [-4.5, 6.33, 35.96], [1.86, 2.82, 35.79], [-7.19, 4.93, 35.62], [2.06, 2.91, 33.6], [-7.0, 5.0, 33.45], [-3.45, 7.09, 33.29], [-6.89, 5.05, 31.3], [-3.27, 7.19, 31.09], [3.13, 3.72, 30.95], [-0.75, 4.69, 40.5], [-1.34, 2.64, 40.56], [2.24, 4.79, 40.26], [-1.24, 2.73, 38.24], [2.32, 4.84, 38.15], [0.26, 5.56, 37.98], [2.51, 4.93, 35.96], [0.46, 5.63, 35.79], [-0.19, 3.52, 35.62], [0.65, 5.71, 33.6], [-0.01, 3.6, 33.47], [-0.65, 1.49, 33.34], [0.09, 3.64, 31.35], [-0.48, 1.59, 31.12], [-2.48, 2.29, 30.97]], "relaxed_positions_A": [[-2.1, 6.47, 7.61], [-4.2, 4.08, 7.44], [-4.21, 4.3, 10.27], [-2.1, 6.2, 10.39], [-2.1, 6.31, 13.41], [-4.2, 4.2, 13.41], [-4.2, 4.2, 16.39], [-2.1, 6.31, 16.39], [-2.1, 6.31, 19.36], [-4.2, 4.2, 19.36], [-4.2, 4.2, 22.33], [-2.1, 6.31, 22.33], [-2.06, 6.5, 25.19], [-4.22, 4.2, 25.27], [-4.17, 3.29, 29.01], [-2.19, 6.18, 28.36], [2.1, 2.27, 7.61], [-4.2, 8.29, 7.44], [-0.0, 0.09, 10.27], [-6.3, 6.2, 10.39], [2.1, 2.1, 13.41], [0.0, 0.0, 13.41], [0.0, 0.0, 16.39], [2.1, 2.1, 16.39], [2.1, 2.1, 19.36], [0.0, 0.0, 19.36], [0.0, 0.0, 22.33], [2.1, 2.1, 22.33], [2.1, 2.29, 25.14], [-4.21, 8.38, 25.29], [-8.07, 4.31, 28.63], [-5.79, 6.03, 28.93], [-2.1, 2.27, 7.61], [0.0, 4.08, 7.44], [-0.0, 4.3, 10.27], [-2.1, 2.0, 10.39], [-2.1, 2.1, 13.41], [0.0, 4.2, 13.41], [0.0, 4.2, 16.39], [-2.1, 2.1, 16.39], [-2.1, 2.1, 19.36], [0.0, 4.2, 19.36], [0.0, 4.2, 22.33], [-2.1, 2.1, 22.33], [-2.12, 2.32, 25.16], [-0.01, 4.19, 25.27], [0.84, 4.59, 29.12], [-1.78, 2.21, 28.17], [-6.31, 3.26, 40.61], [-2.7, 5.41, 40.67], [-3.32, 3.36, 40.38], [-2.59, 5.5, 38.36], [-3.24, 3.41, 38.26], [-5.3, 4.12, 38.1], [-3.05, 3.5, 36.08], [-5.1, 4.2, 35.91], [-1.55, 6.3, 35.74], [-4.9, 4.29, 33.71], [-1.36, 6.39, 33.54], [-2.03, 4.28, 33.4], [-1.22, 6.43, 31.37], [-1.82, 4.36, 31.21], [-3.8, 5.14, 30.9], [0.69, 1.86, 40.61], [-4.1, 8.22, 40.67], [-4.72, 6.16, 40.38], [-8.2, 4.1, 38.36], [-4.65, 6.21, 38.26], [1.7, 2.72, 38.1], [-4.45, 6.3, 36.08], [1.9, 2.79, 35.91], [-7.15, 4.9, 35.74], [2.11, 2.9, 33.72], [-6.96, 4.98, 33.56], [-3.42, 7.06, 33.4], [-6.83, 5.06, 31.43], [-3.21, 7.21, 31.24], [3.18, 3.7, 31.04], [-0.71, 4.66, 40.61], [-1.3, 2.61, 40.67], [2.28, 4.76, 40.38], [-1.19, 2.7, 38.36], [2.36, 4.81, 38.26], [0.3, 5.53, 38.1], [2.55, 4.9, 36.08], [0.5, 5.6, 35.91], [-0.15, 3.49, 35.74], [0.69, 5.7, 33.73], [0.03, 3.59, 33.58], [-0.62, 1.47, 33.44], [0.18, 3.65, 31.47], [-0.42, 1.6, 31.23], [-2.42, 2.29, 31.07]], "largest_force_eV_per_A": 0.039}, "notes_on_the_results": {"warnings": ["The Fermi level has reached r²SCAN's own valence band, whose carriers hold it back, so the barriers are less sure. The edges are read just behind the relaxed atoms.", "A negative barrier's size isn't reliable, since the edges were corrected after the charge had settled, and the k-mesh misses the band's extremum. It means that there is little or no barrier, and that the other is about the gap.", "The joined cell has rearranged, moving an atom of Ge in GeTe by 1.2 Å, and another search could end elsewhere."]}, "run_times": ["structure search with the learned potential PET-MAD and D3 (93 atoms): 115 s on 16 vCPUs (AMD EPYC).", "r²SCAN+rVV10 potentials and edges of a bulk crystal in our DFT code (2 atoms): 3 s on 16 vCPUs (AMD EPYC).", "HSE06 band edges of a bulk crystal in our DFT code (2 atoms): 5 s on 16 vCPUs (AMD EPYC).", "r²SCAN+rVV10 relaxation of a slab in our DFT code, 3 runs (45 to 93 atoms): 39 to 557 s each on 16 vCPUs (AMD EPYC, Intel Xeon).", "r²SCAN+rVV10 single point of a slab in our DFT code, 3 runs (45 to 93 atoms): 54 to 286 s each on 16 vCPUs (Intel Xeon)."]}